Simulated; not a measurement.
{"formula": "Ti2Rh5P", "space_group": "Pbam", "property": "orbital make-up of the electronic states", "method": {"name": "r²SCAN, with Löwdin's projections of the states", "program": "our DFT code", "known_error": "In our tests on 61 crystals, our DFT code and VASP agreed within 0.05 eV on a centre and 1 point on a share nine times in ten, but another choice of orbitals often changes a share by 10 to 60% of itself, and typically moves a centre by 0.1 eV, or by 0.3 for an early metal's d and 0.7 for a metal's p."}, "notes": ["Our DFT code projects the states on free atoms' orbitals, made orthogonal by Löwdin's method, and our own script averages over energy, so counts and shares are approximate.", "A shell's centre is the mean energy of the middle 80% of its filled states, over all its element's atoms, and its marks are the means around their 10% and 90% points. Its count includes its share of the bonds, so a formally empty shell has one too.", "Energies are from the Fermi level, and states are counted down to −12 eV, or −17 for Ti 3d and P 3p. A shell may have gaps between its marks, so its centre is a mean and needn't be a level. Weight in a distant band can pull a mark far out, and the centre too.", "Densities of states are of both spins, and are converged to about 5%, except beside narrow peaks and in dips. Those at the Fermi level are averaged over about 0.1 eV, so beside a steep edge they take in its tail.", "The rest of the states lies in shells that aren't named, such as most elements' outer s, or in no orbital, as between the atoms. Most metals' empty p shells aren't projected on, so their neighbours' counts and shares take in part of that weight."], "values": {"filled_shells": {"Ti 3d": {"electrons_per_atom": 2.7, "centre_eV": -3.18, "lower_mark_eV": -5.5, "upper_mark_eV": -1.1}, "Rh 4d": {"electrons_per_atom": 8.3, "centre_eV": -3.28, "lower_mark_eV": -5.4, "upper_mark_eV": -1.2}, "P 3p": {"electrons_per_atom": 3.5, "centre_eV": -5.8, "lower_mark_eV": -7.2, "upper_mark_eV": -2.1}}, "states_at_the_fermi_level_per_eV_per_atom": 0.1, "mean_states_per_eV_per_atom_in_ranges_from_the_fermi_level": {"−1.5 to 0 eV": 0.62, "−0.3 to 0 eV": 0.37, "0 to 0.3 eV": 0.087, "0 to 1.5 eV": 1.02}, "shares_at_the_fermi_level_percent": {"Rh 4d": 75, "Ti 3d": 14, "P 3p": 4, "the rest": 7}, "states_at_the_fermi_level_per_eV_per_atom_of_its_element": {"Ti 3d": 0.057, "Rh 4d": 0.12, "P 3p": 0.029}}, "structure": {"cell": {"a": 5.399, "b": 10.388, "c": 3.887}, "sites": [["Ti", "4g", 0.1672, 0.1433, 0], ["Rh", "2b", 0, 0, 0.5], ["Rh", "4g", 0.1809, 0.3982, 0], ["Rh", "4h", 0.0797, 0.7367, 0.5], ["P", "2d", 0, 0.5, 0.5]], "relaxed_in": "r²SCAN", "starting_structure": "a guess, made by putting other elements into another crystal's structure, and relaxing or resizing it with learned potentials"}, "ground_state": {"method": "r²SCAN", "program": "our DFT code", "energy_above_hull_meV_per_atom": 0, "magnetic_order": "none"}, "notes_on_the_results": {"notes": ["Within 1.5 eV of the Fermi level the density of states, per eV and atom and averaged over about 0.1 eV, is highest (1.78) at the upper end of that range. Within 1.5 eV of the Fermi level it is lowest (0.068) at +0.10 eV."]}, "run_times": {"this_property": ["Our DFT code, r²SCAN single point with density of states (16 atoms, 252 k-points, 1,428-point k-mesh for the density of states): 51 s on 16 vCPUs (AMD EPYC)."]}}